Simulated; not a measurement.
{"material": "Fd-3m TiW(110) [bcc (110)] on P4₁2₁2 MgAs₄(100)", "family": "metals on semiconductors and insulators", "design": {"substrate": "MgAs4", "film": "TiW", "fit": 1}, "method": "One abrupt interface between two stoichiometric slabs in vacuum, at 0 K, with the film strained to the substrate. Indices are on the axes of each space group's standard setting. Each crystal was relaxed beforehand in r²SCAN+rVV10 in VASP. The learned potential PET-MAD ranked its faces and endings, and with D3 chose the arrangement, and but for magnetic metals and some other magnets set the film's thinning and inner displacements and each slab's far face, which DFT holds as they are. r²SCAN+rVV10 in our DFT code (PAW, 480 eV, dipole correction) relaxed up to 6 Å on each side of the interface, and the same atoms of each slab alone, for up to three pairs of endings. The values are those of the pair with the highest work of separation less the cost of its two cuts, which is the potential's less what the bare slabs gain in DFT. Band edges are those of the unstrained bulk crystals in HSE06, plus any spin–orbit shift from r²SCAN in VASP, lined up by the atoms' potentials in each slab's middle, and followed to the interface along any field there.", "check_against_measurements": {"summary": "The barriers were compared with published measurements on 249 pairs, whatever face was measured and with a pair's two barriers related by its measured gap, and were 0.45 eV off for electrons and 0.53 for holes (root mean square), with the largest misses on wide gaps. Their differences between two substrates under one metal beat predicting none, though for electrons only narrowly without the gaps of over 5 eV, but those between two metals on one substrate didn't: they were 0.44 eV off against 0.38, though 70% of those measured at 0.2 eV or more had the right sign. The works were compared with those of 62 pairs, mostly from liquid drops on ceramics or glass and then raised by 28% (the median by which the solid metals' calculated surface energies exceed their liquids' measured surface tensions), and were 0.76 J/m² too high on average, most of all on nitrides, SiC and diamond, and their differences were worse than predicting none (1.04 against 0.54 J/m²). The dipole is unchecked. Where two metals' barriers were calculated to differ by 0.65 eV or more, the measured difference was typically a third of that, so a ranking of metals is the calculation's, and may not hold in real contacts. The 25 electron barriers that were calculated at 0.6 eV or less, with 1.5 eV or more for holes, were 0.5 eV too low on average. About a fifth of the library was added after this comparison: most of its magnets, ordered alloys and semimetals, every crystal of over 24 atoms, and those with Pr, Nd or a noble gas. Eleven electron barriers with those metals, seven of them Cr's, were then 0.77 eV off, or 0.43 without Cr on BN, which was 2.2 eV too low. Three more were stopped unfinished.", "properties": {"electron barrier": {"bar": "missed, with an error in a change of substrate of 0.63 eV, against a bar of 0.40 and 1.31 for predicting no change", "least_change_taken_as_resolved": "0.65 eV"}, "hole barrier": {"bar": "missed, with an error in a change of substrate of 0.80 eV, against a bar of 0.40 and 1.71 for predicting no change", "least_change_taken_as_resolved": "0.8 eV"}}, "failed": {"a barrier's change between two metals on one substrate": "an error of 0.44 eV, against a bar of 0.40 and 0.38 for predicting no change", "work of separation": "an error in a change of 1.04 J/m², against a bar of 0.45 and 0.54 for predicting no change"}}, "known_limit": "Against measurements of liquid metals on crystals with a gap, this method's works of separation did worse than predicting no change. They are those of ideal, clean faces, and can be many times the measured ones, above all on diamond, SiC and nitrides.", "warnings": ["TiW is a small ordered cell, which stands for a crystal whose mixed atoms are usually disordered.", "Nothing tests how far the two crystals would react in time, or whether this interface could be grown. Other faces, endings or oxygen contents can give very different values."], "caution": "Some of these results are doubtful; see the notes after them.", "substrate": {"formula": "MgAs4", "space_group": "P4_12_12", "lattice_lengths_A": [5.401, 5.401, 15.846], "face": "(100)", "cells_in_the_ending": 1, "outer_planes_before_relaxing": "Mg, As at 0.9 Å, As₂ at 1.5 Å, As at 2.0 Å (the cut goes through a plane of As₃, and leaves it partly filled, with As)", "on_the_relaxed_bare_face": "each element's outermost atom lies at a depth of 0.0 Å for As and 0.2 Å for Mg", "hse06_gap_eV": 1.4, "r2scan_rvv10_gap_without_spin_orbit_coupling_eV": 1.08, "spin_orbit_coupling_included": true, "bare_ionisation_energy_eV": 4.85, "bare_electron_affinity_eV": 3.45}, "film": {"formula": "TiW", "space_group": "Fd-3m", "lattice_lengths_A": [6.341, 6.341, 6.341], "face": "(110)", "cells_in_the_ending": 1, "outer_planes_before_relaxing": "Ti₂W₂, Ti₂W₂ at 2.2 Å", "on_the_relaxed_bare_face": "each element's outermost atom lies at a depth of 0.0 Å for Ti and 0.2 Å for W", "note": "The lattice lengths are the unstrained crystal's, and the bare levels the strained film's.", "bare_work_function_eV": 4.61}, "fit": "6 cells of TiW(110) on 2 of MgAs₄(100), with [1-1-1] along [010], in 171.1 Å² and 324 atoms; the film is strained by +2.0% and −1.7% in the plane and −0.2% along its normal", "values": {"electron_barrier_eV": 1.0, "hole_barrier_eV": 0.4, "work_of_separation_J_per_m2": 2.28, "shortest_distance_across_A": 2.46, "interface_dipole_eV": 0.16}, "standard_errors": {}, "definitions": {"electron_barrier_eV": "The substrate's conduction edge less the Fermi level.", "hole_barrier_eV": "The Fermi level less the substrate's valence edge.", "work_of_separation_J_per_m2": "The energy to part the interface into two relaxed slabs, with the film still strained.", "shortest_distance_across_A": "The shortest distance between an atom of the substrate and one of the film.", "interface_dipole_eV": "How far joining raises the film's levels against the substrate's, from where a common vacuum level puts them."}, "search": ["the learned potential PET-MAD, with D3's dispersion, relaxed 32 placings of 2 pairs of endings, and has a work of separation of 2.47 J/m² for this one", "MgAs₄ ends, before relaxing and in one cell of its face, in Mg, As at 0.9 Å, As₂ at 1.5 Å, As at 2.0 Å (the cut goes through a plane of As₃, and leaves it partly filled, with As)", "TiW ends, before relaxing and in one cell of its face, in Ti₂W₂, Ti₂W₂ at 2.2 Å", "TiW's indices are on its ordered cell's axes, and its (110) is the (110) face of its parent bcc"], "other_endings": [], "bonding": "shortest distance across 2.46 Å (W–As, the film's atom first); contacts within 1.17 times their covalent radii and 0.7 Å of both atoms' shortest: W–As 8.8 per nm² at 2.46–3.03 Å, Ti–As 10.5 per nm² at 2.49–2.91 Å, W–Mg 2.9 per nm² at 2.91–3.46 Å, Ti–Mg 4.1 per nm² at 2.99–3.39 Å", "structure": {"cell_A": [[10.801, 0.0, 0.0], [0.0, 15.846, 0.0], [0.0, 0.0, 50.4]], "symbols": "Mg As As As As Mg As As As As As As As As Mg Mg As As As As As As As As Mg Mg As As As As As As As As Mg Mg As As As As As As As As Mg Mg As As As As As As As As Mg Mg As As As As As As As As Mg Mg As As As As As As As As Mg Mg As As As As As As As As Mg As As As As Mg Mg As As As As Mg As As As As As As As As Mg Mg As As As As As As As As Mg Mg As As As As As As As As Mg Mg As As As As As As As As Mg Mg As As As As As As As As Mg Mg As As As As As As As As Mg Mg As As As As As As As As Mg Mg As As As As As As As As Mg As As As As Mg Ti Ti W W Ti Ti W W Ti Ti W W Ti Ti W W Ti Ti W W Ti Ti W W Ti Ti W W Ti Ti W W Ti Ti W W Ti Ti W W Ti Ti W W Ti Ti W W Ti Ti W W Ti Ti W W Ti Ti W W Ti Ti W W Ti Ti W W Ti Ti W W Ti Ti W W Ti Ti W W Ti Ti W W Ti Ti W W Ti Ti W W Ti Ti W W Ti Ti W W Ti Ti W W Ti Ti W W Ti Ti W W Ti Ti W W Ti Ti W W Ti Ti W W Ti Ti W W Ti Ti W W Ti Ti W W Ti Ti W W Ti Ti W W", "substrate_atoms": 180, "positions_from_the_learned_potential_A": [[1.71, 11.59, 6.88], [3.16, 13.8, 6.67], [0.35, 0.22, 7.92], [2.86, 9.39, 7.39], [4.82, 12.49, 7.88], [1.17, 8.07, 8.94], [2.42, 14.98, 8.68], [5.26, 2.16, 9.05], [3.48, 10.89, 9.22], [4.89, 5.96, 9.36], [0.49, 13.81, 9.66], [1.85, 3.29, 9.9], [0.07, 10.02, 10.3], [3.17, 7.16, 10.57], [4.32, 0.04, 10.65], [1.68, 11.9, 11.29], [0.38, 4.74, 11.26], [2.81, 1.98, 11.7], [4.46, 8.67, 12.01], [3.26, 13.89, 12.16], [2.16, 5.94, 12.4], [0.95, 0.75, 12.64], [2.58, 9.9, 12.81], [5.04, 12.63, 13.22], [3.77, 3.96, 13.34], [1.07, 7.92, 13.91], [2.34, 15.1, 14.03], [5.28, 1.98, 14.44], [3.65, 11.14, 14.62], [4.86, 5.94, 14.85], [0.54, 13.87, 15.1], [1.75, 3.22, 15.34], [0.12, 9.9, 15.51], [3.06, 7.18, 15.92], [4.33, 0.0, 16.04], [1.63, 11.88, 16.61], [0.36, 4.71, 16.73], [2.82, 1.98, 17.14], [4.45, 8.67, 17.32], [3.24, 13.86, 17.55], [2.16, 5.94, 17.8], [0.95, 0.75, 18.04], [2.58, 9.9, 18.21], [5.04, 12.63, 18.62], [3.77, 3.96, 18.74], [1.07, 7.92, 19.31], [2.34, 15.1, 19.43], [5.28, 1.98, 19.84], [3.65, 11.14, 20.02], [4.86, 5.94, 20.25], [0.54, 13.87, 20.5], [1.75, 3.22, 20.74], [0.12, 9.9, 20.91], [3.06, 7.18, 21.32], [4.33, 0.0, 21.44], [1.63, 11.88, 22.01], [0.36, 4.71, 22.13], [2.82, 1.98, 22.54], [4.45, 8.67, 22.72], [3.24, 13.86, 22.95], [2.16, 5.94, 23.2], [0.95, 0.75, 23.44], [2.58, 9.9, 23.62], [5.04, 12.63, 24.02], [3.77, 3.96, 24.14], [1.07, 7.92, 24.71], [2.34, 15.1, 24.83], [5.28, 1.98, 25.24], [3.65, 11.14, 25.42], [4.75, 5.98, 25.61], [0.47, 13.89, 25.86], [1.69, 3.38, 26.03], [10.79, 9.77, 26.4], [2.92, 7.17, 26.8], [4.42, 15.78, 26.67], [1.33, 11.81, 27.41], [0.18, 4.71, 27.48], [2.82, 2.09, 27.8], [3.98, 8.84, 28.16], [3.27, 13.57, 27.82], [1.78, 6.1, 28.68], [1.04, 0.54, 28.16], [1.56, 8.68, 30.73], [4.81, 12.2, 29.03], [2.82, 3.91, 29.83], [2.62, 15.18, 29.49], [5.41, 3.7, 30.71], [2.99, 11.38, 30.65], [0.72, 14.19, 30.73], [4.58, 1.18, 30.07], [7.11, 11.59, 6.88], [8.56, 13.8, 6.67], [5.76, 0.22, 7.92], [8.26, 9.39, 7.39], [10.22, 12.49, 7.88], [6.57, 8.07, 8.94], [7.82, 14.98, 8.68], [10.66, 2.16, 9.05], [8.88, 10.89, 9.22], [10.29, 5.96, 9.36], [5.89, 13.81, 9.66], [7.25, 3.29, 9.9], [5.47, 10.02, 10.3], [8.57, 7.16, 10.57], [9.73, 0.04, 10.65], [7.08, 11.9, 11.29], [5.78, 4.74, 11.26], [8.21, 1.98, 11.7], [9.87, 8.67, 12.01], [8.67, 13.89, 12.16], [7.56, 5.94, 12.4], [6.35, 0.75, 12.64], [7.98, 9.9, 12.81], [10.44, 12.63, 13.22], [9.17, 3.96, 13.34], [6.47, 7.92, 13.91], [7.74, 15.1, 14.03], [10.68, 1.98, 14.44], [9.05, 11.14, 14.62], [10.26, 5.94, 14.85], [5.94, 13.87, 15.1], [7.15, 3.22, 15.34], [5.52, 9.9, 15.51], [8.46, 7.18, 15.92], [9.73, 0.0, 16.04], [7.03, 11.88, 16.61], [5.76, 4.71, 16.73], [8.22, 1.98, 17.14], [9.86, 8.67, 17.32], [8.64, 13.86, 17.55], [7.56, 5.94, 17.8], [6.35, 0.75, 18.04], [7.98, 9.9, 18.21], [10.44, 12.63, 18.62], [9.17, 3.96, 18.74], [6.47, 7.92, 19.31], [7.74, 15.1, 19.43], [10.68, 1.98, 19.84], [9.05, 11.14, 20.02], [10.26, 5.94, 20.25], [5.94, 13.87, 20.5], [7.15, 3.22, 20.74], [5.52, 9.9, 20.91], [8.46, 7.18, 21.32], [9.73, 0.0, 21.44], [7.03, 11.88, 22.01], [5.76, 4.71, 22.13], [8.22, 1.98, 22.54], [9.86, 8.67, 22.72], [8.64, 13.86, 22.95], [7.56, 5.94, 23.2], [6.35, 0.75, 23.44], [7.98, 9.9, 23.62], [10.44, 12.63, 24.02], [9.17, 3.96, 24.14], [6.47, 7.92, 24.71], [7.74, 15.1, 24.83], [10.68, 1.98, 25.24], [9.05, 11.14, 25.42], [10.11, 6.04, 25.67], [6.04, 13.76, 25.92], [7.14, 3.24, 26.14], [5.39, 9.77, 26.46], [8.25, 7.23, 26.79], [9.62, 15.81, 26.72], [7.3, 11.37, 27.69], [5.6, 4.67, 27.45], [8.17, 1.94, 28.01], [9.17, 9.08, 28.08], [8.83, 13.64, 28.29], [7.16, 6.11, 28.65], [6.44, 0.36, 28.49], [7.19, 8.57, 30.64], [10.45, 12.34, 29.6], [8.2, 3.95, 29.84], [7.73, 14.8, 30.12], [0.02, 3.55, 30.67], [7.78, 11.24, 30.58], [5.44, 13.85, 30.64], [10.17, 0.89, 30.14], [8.96, 14.04, 43.73], [9.83, 0.88, 43.72], [8.05, 3.49, 43.54], [7.14, 0.86, 43.54], [8.95, 2.18, 41.44], [6.25, 2.18, 41.44], [8.05, 15.38, 41.49], [10.74, 15.39, 41.49], [8.95, 14.06, 39.23], [9.85, 0.86, 39.23], [8.05, 3.5, 39.23], [7.15, 0.86, 39.23], [8.95, 2.18, 37.0], [6.25, 2.18, 36.99], [8.06, 15.37, 36.99], [10.76, 15.36, 37.0], [8.97, 14.03, 34.68], [9.86, 0.89, 34.82], [8.05, 3.51, 34.74], [7.16, 0.88, 34.76], [9.05, 2.23, 32.56], [6.34, 2.16, 32.52], [8.11, 15.48, 32.54], [10.74, 15.45, 32.68], [8.96, 6.12, 43.73], [9.83, 8.8, 43.72], [8.05, 11.42, 43.54], [7.14, 8.78, 43.54], [8.95, 10.1, 41.44], [6.25, 10.1, 41.44], [8.05, 7.45, 41.49], [10.74, 7.47, 41.49], [8.95, 6.14, 39.23], [9.85, 8.78, 39.23], [8.05, 11.42, 39.23], [7.15, 8.78, 39.23], [8.93, 10.11, 36.97], [6.25, 10.1, 36.99], [8.03, 7.47, 37.01], [10.73, 7.46, 37.01], [8.94, 6.12, 34.83], [9.82, 8.79, 34.78], [8.03, 11.41, 34.69], [7.13, 8.77, 34.74], [8.93, 9.98, 32.46], [6.16, 10.1, 32.5], [8.07, 7.37, 32.63], [10.77, 7.49, 32.69], [1.76, 0.84, 43.73], [2.63, 3.52, 43.72], [0.85, 6.13, 43.54], [10.74, 3.5, 43.54], [1.75, 4.82, 41.44], [9.85, 4.82, 41.44], [0.85, 2.17, 41.49], [3.54, 2.18, 41.49], [1.75, 0.86, 39.23], [2.65, 3.5, 39.23], [0.85, 6.14, 39.23], [10.75, 3.5, 39.23], [1.74, 4.81, 36.99], [9.85, 4.81, 37.01], [0.85, 2.17, 37.0], [3.55, 2.16, 36.99], [1.78, 0.82, 34.75], [2.65, 3.49, 34.77], [0.82, 6.13, 34.78], [10.75, 3.51, 34.74], [1.65, 4.79, 32.53], [9.75, 4.93, 32.51], [0.94, 2.15, 32.59], [3.59, 2.22, 32.59], [1.76, 8.76, 43.73], [2.63, 11.44, 43.72], [0.85, 14.06, 43.54], [10.74, 11.42, 43.54], [1.75, 12.74, 41.44], [9.85, 12.74, 41.44], [0.85, 10.09, 41.49], [3.54, 10.11, 41.49], [1.75, 8.78, 39.23], [2.65, 11.42, 39.23], [0.85, 14.06, 39.23], [10.75, 11.42, 39.23], [1.74, 12.75, 36.98], [9.84, 12.74, 36.96], [0.83, 10.11, 37.01], [3.54, 10.1, 37.01], [1.72, 8.76, 34.8], [2.63, 11.41, 34.78], [0.85, 14.05, 34.75], [10.7, 11.44, 34.73], [1.75, 12.69, 32.51], [9.78, 12.64, 32.21], [0.8, 10.12, 32.64], [3.49, 9.97, 32.64], [5.36, 3.48, 43.73], [6.23, 6.16, 43.72], [4.45, 8.77, 43.54], [3.54, 6.14, 43.54], [5.35, 7.46, 41.44], [2.65, 7.46, 41.44], [4.45, 4.81, 41.49], [7.14, 4.83, 41.49], [5.35, 3.5, 39.23], [6.25, 6.14, 39.23], [4.45, 8.78, 39.23], [3.55, 6.14, 39.23], [5.35, 7.46, 37.0], [2.64, 7.46, 37.01], [4.44, 4.81, 37.02], [7.14, 4.82, 37.0], [5.35, 3.51, 34.77], [6.22, 6.15, 34.76], [4.45, 8.74, 34.78], [3.51, 6.14, 34.81], [5.37, 7.5, 32.43], [2.66, 7.35, 32.54], [4.35, 4.9, 32.65], [7.09, 4.83, 32.61], [5.36, 11.4, 43.73], [6.23, 14.08, 43.72], [4.45, 0.85, 43.54], [3.54, 14.06, 43.54], [5.35, 15.38, 41.44], [2.65, 15.38, 41.44], [4.45, 12.73, 41.49], [7.14, 12.75, 41.49], [5.35, 11.42, 39.23], [6.25, 14.06, 39.23], [4.45, 0.86, 39.23], [3.55, 14.06, 39.23], [5.36, 15.38, 36.99], [2.66, 15.37, 36.98], [4.44, 12.75, 37.0], [7.15, 12.73, 36.98], [5.35, 11.39, 34.78], [6.26, 14.06, 34.76], [4.47, 0.87, 34.75], [3.55, 14.07, 34.72], [5.37, 15.42, 32.61], [2.68, 15.44, 32.26], [4.41, 12.62, 32.68], [7.1, 12.76, 32.51]], "relaxed_positions_A": [[1.71, 11.59, 6.88], [3.16, 13.8, 6.67], [0.35, 0.22, 7.92], [2.86, 9.39, 7.39], [4.82, 12.49, 7.88], [1.17, 8.07, 8.94], [2.42, 14.98, 8.68], [5.26, 2.16, 9.05], [3.48, 10.89, 9.22], [4.89, 5.96, 9.36], [0.49, 13.81, 9.66], [1.85, 3.29, 9.9], [0.07, 10.02, 10.3], [3.17, 7.16, 10.57], [4.32, 0.04, 10.65], [1.68, 11.9, 11.29], [0.38, 4.74, 11.26], [2.81, 1.98, 11.7], [4.46, 8.67, 12.01], [3.26, 13.89, 12.16], [2.16, 5.94, 12.4], [0.95, 0.75, 12.64], [2.58, 9.9, 12.81], [5.04, 12.63, 13.22], [3.77, 3.96, 13.34], [1.07, 7.92, 13.91], [2.34, 15.1, 14.03], [5.28, 1.98, 14.44], [3.65, 11.14, 14.62], [4.86, 5.94, 14.85], [0.54, 13.87, 15.1], [1.75, 3.22, 15.34], [0.12, 9.9, 15.51], [3.06, 7.18, 15.92], [4.33, 0.0, 16.04], [1.63, 11.88, 16.61], [0.36, 4.71, 16.73], [2.82, 1.98, 17.14], [4.45, 8.67, 17.32], [3.24, 13.86, 17.55], [2.16, 5.94, 17.8], [0.95, 0.75, 18.04], [2.58, 9.9, 18.21], [5.04, 12.63, 18.62], [3.77, 3.96, 18.74], [1.07, 7.92, 19.31], [2.34, 15.1, 19.43], [5.28, 1.98, 19.84], [3.65, 11.14, 20.02], [4.86, 5.94, 20.25], [0.54, 13.87, 20.5], [1.75, 3.22, 20.74], [0.12, 9.9, 20.91], [3.06, 7.18, 21.32], [4.33, 0.0, 21.44], [1.63, 11.88, 22.01], [0.36, 4.71, 22.13], [2.82, 1.98, 22.54], [4.45, 8.67, 22.72], [3.24, 13.86, 22.95], [2.16, 5.94, 23.2], [0.95, 0.75, 23.44], [2.58, 9.9, 23.62], [5.04, 12.63, 24.02], [3.77, 3.96, 24.14], [1.07, 7.92, 24.71], [2.34, 15.1, 24.83], [5.28, 1.98, 25.24], [3.65, 11.14, 25.42], [4.73, 5.99, 25.63], [0.46, 13.91, 25.86], [1.67, 3.4, 26.05], [10.79, 9.78, 26.41], [2.92, 7.2, 26.81], [4.4, 15.79, 26.66], [1.37, 11.82, 27.34], [0.16, 4.71, 27.52], [2.84, 2.11, 27.82], [4.03, 8.87, 28.17], [3.27, 13.59, 27.84], [1.75, 6.16, 28.69], [1.04, 0.58, 28.17], [1.54, 8.68, 30.8], [4.82, 12.21, 29.06], [2.94, 4.04, 29.78], [2.62, 15.2, 29.48], [5.46, 3.69, 30.77], [2.99, 11.43, 30.7], [0.7, 14.24, 30.75], [4.55, 1.21, 30.09], [7.11, 11.59, 6.88], [8.56, 13.8, 6.67], [5.76, 0.22, 7.92], [8.26, 9.39, 7.39], [10.22, 12.49, 7.88], [6.57, 8.07, 8.94], [7.82, 14.98, 8.68], [10.66, 2.16, 9.05], [8.88, 10.89, 9.22], [10.29, 5.96, 9.36], [5.89, 13.81, 9.66], [7.25, 3.29, 9.9], [5.47, 10.02, 10.3], [8.57, 7.16, 10.57], [9.73, 0.04, 10.65], [7.08, 11.9, 11.29], [5.78, 4.74, 11.26], [8.21, 1.98, 11.7], [9.87, 8.67, 12.01], [8.67, 13.89, 12.16], [7.56, 5.94, 12.4], [6.35, 0.75, 12.64], [7.98, 9.9, 12.81], [10.44, 12.63, 13.22], [9.17, 3.96, 13.34], [6.47, 7.92, 13.91], [7.74, 15.1, 14.03], [10.68, 1.98, 14.44], [9.05, 11.14, 14.62], [10.26, 5.94, 14.85], [5.94, 13.87, 15.1], [7.15, 3.22, 15.34], [5.52, 9.9, 15.51], [8.46, 7.18, 15.92], [9.73, 0.0, 16.04], [7.03, 11.88, 16.61], [5.76, 4.71, 16.73], [8.22, 1.98, 17.14], [9.86, 8.67, 17.32], [8.64, 13.86, 17.55], [7.56, 5.94, 17.8], [6.35, 0.75, 18.04], [7.98, 9.9, 18.21], [10.44, 12.63, 18.62], [9.17, 3.96, 18.74], [6.47, 7.92, 19.31], [7.74, 15.1, 19.43], [10.68, 1.98, 19.84], [9.05, 11.14, 20.02], [10.26, 5.94, 20.25], [5.94, 13.87, 20.5], [7.15, 3.22, 20.74], [5.52, 9.9, 20.91], [8.46, 7.18, 21.32], [9.73, 0.0, 21.44], [7.03, 11.88, 22.01], [5.76, 4.71, 22.13], [8.22, 1.98, 22.54], [9.86, 8.67, 22.72], [8.64, 13.86, 22.95], [7.56, 5.94, 23.2], [6.35, 0.75, 23.44], [7.98, 9.9, 23.62], [10.44, 12.63, 24.02], [9.17, 3.96, 24.14], [6.47, 7.92, 24.71], [7.74, 15.1, 24.83], [10.68, 1.98, 25.24], [9.05, 11.14, 25.42], [10.1, 6.04, 25.69], [6.03, 13.77, 25.93], [7.11, 3.26, 26.19], [5.43, 9.79, 26.44], [8.26, 7.23, 26.79], [9.59, 15.84, 26.71], [7.29, 11.43, 27.62], [5.56, 4.69, 27.5], [8.17, 1.95, 28.05], [9.18, 9.1, 28.09], [8.84, 13.66, 28.35], [7.14, 6.13, 28.67], [6.44, 0.36, 28.54], [7.16, 8.52, 30.7], [10.53, 12.36, 29.58], [8.22, 3.99, 29.88], [7.72, 14.82, 30.16], [0.04, 3.52, 30.71], [7.79, 11.32, 30.66], [5.34, 13.86, 30.69], [10.14, 0.91, 30.14], [8.96, 14.03, 43.77], [9.83, 0.86, 43.76], [8.04, 3.48, 43.58], [7.14, 0.84, 43.58], [8.95, 2.16, 41.48], [6.24, 2.16, 41.48], [8.05, 15.36, 41.53], [10.74, 15.37, 41.53], [8.94, 14.05, 39.27], [9.85, 0.84, 39.27], [8.04, 3.48, 39.27], [7.14, 0.84, 39.27], [8.95, 2.19, 37.04], [6.26, 2.15, 37.04], [8.05, 15.37, 37.03], [10.75, 15.35, 37.05], [8.97, 14.03, 34.7], [9.87, 0.87, 34.89], [8.06, 3.51, 34.8], [7.17, 0.86, 34.81], [9.1, 2.2, 32.63], [6.38, 2.14, 32.58], [8.13, 15.47, 32.6], [10.74, 15.46, 32.74], [8.96, 6.11, 43.77], [9.83, 8.78, 43.76], [8.04, 11.4, 43.58], [7.14, 8.77, 43.58], [8.95, 10.09, 41.48], [6.24, 10.09, 41.48], [8.05, 7.44, 41.53], [10.74, 7.45, 41.53], [8.94, 6.12, 39.27], [9.85, 8.77, 39.27], [8.04, 11.41, 39.27], [7.14, 8.76, 39.27], [8.93, 10.11, 37.0], [6.23, 10.09, 37.02], [8.04, 7.46, 37.05], [10.73, 7.45, 37.05], [8.95, 6.13, 34.86], [9.8, 8.78, 34.8], [8.01, 11.41, 34.74], [7.12, 8.76, 34.79], [8.9, 9.96, 32.49], [6.13, 10.13, 32.48], [8.08, 7.34, 32.67], [10.73, 7.47, 32.72], [1.76, 0.82, 43.77], [2.63, 3.5, 43.76], [0.84, 6.12, 43.58], [10.74, 3.49, 43.58], [1.74, 4.8, 41.48], [9.84, 4.8, 41.48], [0.85, 2.16, 41.53], [3.54, 2.17, 41.53], [1.74, 0.84, 39.27], [2.65, 3.48, 39.27], [0.84, 6.13, 39.27], [10.74, 3.48, 39.27], [1.73, 4.8, 37.02], [9.85, 4.8, 37.04], [0.86, 2.16, 37.04], [3.55, 2.15, 37.03], [1.78, 0.81, 34.78], [2.65, 3.48, 34.8], [0.82, 6.13, 34.81], [10.77, 3.49, 34.8], [1.66, 4.76, 32.53], [9.75, 4.92, 32.54], [0.97, 2.13, 32.62], [3.59, 2.23, 32.65], [1.76, 8.75, 43.77], [2.63, 11.42, 43.76], [0.84, 14.04, 43.58], [10.74, 11.41, 43.58], [1.74, 12.73, 41.48], [9.84, 12.73, 41.48], [0.85, 10.08, 41.53], [3.54, 10.09, 41.53], [1.74, 8.77, 39.27], [2.65, 11.41, 39.27], [0.84, 14.05, 39.27], [10.74, 11.41, 39.27], [1.74, 12.73, 37.01], [9.82, 12.71, 37.0], [0.84, 10.1, 37.05], [3.53, 10.08, 37.05], [1.7, 8.77, 34.79], [2.61, 11.38, 34.78], [0.86, 14.04, 34.81], [10.69, 11.42, 34.78], [1.74, 12.7, 32.56], [9.77, 12.59, 32.19], [0.75, 10.16, 32.68], [3.48, 9.95, 32.68], [5.36, 3.47, 43.77], [6.23, 6.14, 43.76], [4.44, 8.76, 43.58], [3.54, 6.13, 43.58], [5.34, 7.44, 41.48], [2.64, 7.45, 41.48], [4.45, 4.8, 41.53], [7.14, 4.81, 41.53], [5.34, 3.48, 39.27], [6.25, 6.13, 39.27], [4.44, 8.77, 39.27], [3.54, 6.12, 39.27], [5.34, 7.47, 37.02], [2.64, 7.44, 37.02], [4.44, 4.82, 37.05], [7.14, 4.8, 37.04], [5.35, 3.5, 34.82], [6.22, 6.14, 34.79], [4.43, 8.74, 34.79], [3.51, 6.13, 34.84], [5.35, 7.45, 32.39], [2.67, 7.29, 32.53], [4.33, 4.88, 32.7], [7.11, 4.85, 32.69], [5.36, 11.39, 43.77], [6.23, 14.07, 43.76], [4.44, 0.84, 43.58], [3.54, 14.05, 43.58], [5.34, 15.37, 41.48], [2.64, 15.37, 41.48], [4.45, 12.72, 41.53], [7.14, 12.73, 41.53], [5.34, 11.41, 39.27], [6.25, 14.05, 39.27], [4.44, 0.84, 39.27], [3.54, 14.05, 39.27], [5.34, 15.37, 37.02], [2.67, 15.34, 37.01], [4.45, 12.72, 37.03], [7.14, 12.72, 37.02], [5.34, 11.37, 34.81], [6.27, 14.04, 34.8], [4.47, 0.86, 34.79], [3.54, 14.05, 34.76], [5.38, 15.41, 32.65], [2.7, 15.46, 32.28], [4.4, 12.63, 32.72], [7.07, 12.76, 32.58]], "largest_force_eV_per_A": 0.078}, "notes_on_the_results": {"warnings": ["MgAs₄'s bare levels, and so the dipole, are those of its partly filled plane, and may be far from a real surface's. So may the line-up, where the crystals hardly bond.", "The joined cell has rearranged, moving an atom of Mg in MgAs₄ by 2.5 Å, and another search could end elsewhere.", "The crystals have begun to react or mix, and the values include that. These atoms have lost at least half of their shortest bonds to their own crystal, and are bonded to the other: 1 As of MgAs₄ (from Mg to Ti)."]}, "run_times": ["structure search with the learned potential PET-MAD and D3 (324 atoms): 1,276 s on 16 vCPUs (AMD EPYC).", "r²SCAN+rVV10 potentials and edges of a bulk crystal in our DFT code (20 atoms): 9 s on 16 vCPUs (AMD EPYC).", "HSE06 band edges of a bulk crystal in our DFT code (20 atoms): 27 s on 16 vCPUs (AMD EPYC).", "r²SCAN+rVV10 relaxation of a slab in our DFT code (324 atoms): 1,753 s on 60 vCPUs (Intel Xeon).", "r²SCAN+rVV10 single point of a slab in our DFT code (324 atoms): 1,307 s on 60 vCPUs (Intel Xeon).", "r²SCAN+rVV10 relaxation of a slab in our DFT code, 2 runs (144 to 180 atoms): 126 to 382 s each on 16 vCPUs (AMD EPYC).", "r²SCAN+rVV10 single point of a slab in our DFT code, 2 runs (144 to 180 atoms): 194 to 272 s each on 16 vCPUs (AMD EPYC, Intel Xeon)."]}